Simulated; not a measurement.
{"series": "Reactions of CuCl in the gas: abstraction at Cu–Cl", "what_changes": "the other molecule", "about": "These values are gathered from the members' own records, and the series may have further members that aren't given here. A pair of members is compared in the methods that have both. The methods disagree on it if two put it in opposite orders, each by more than any stated margin, and it's otherwise too close to tell if one is within that margin. Signs are counted likewise. A percentage is null where the mean size is within the margin. Agreement between methods doesn't show that they're right.", "quantities": [{"quantity": "the reaction's enthalpy at 298 K, in kJ/mol", "methods_and_checks": ["Single points in def2-TZVPD in PySCF, on ωB97X-D3(BJ) structures (or in a few cases ωB97X-V's) that the learned potential OrbMol-v2 proposed, with harmonic thermal terms. Each is one reaction of free molecules in the gas, which was listed by rule, and the pair may react faster in another way. Against measurements on small molecules, ωB97M-V missed three of our five marks. Its reaction enthalpies are off by 7 kJ/mol on average (8%) in 27 cases with no transition metal, which passed, and by 20 (24%) in 14 with one, which missed. Its 16 rates of abstraction are off threefold on average, which passed. Its 12 other rates are off twentyfold, and their changes between like cases by 106%, which missed. The worst are its only two of transition metals: Ti(NMe2)4 with NH3 is ten million times too slow, for no known reason, and Fe(CO)4 with H2, which changes spin, 20,000 times too fast. Its 20 activation energies are off by 7 kJ/mol (42%), which missed. In that order CCSD(T), which lacks that Ti case, is off by 6%, 16%, elevenfold, eightfold and 21%. Four more cases have no calculated rate. Nearly all the rates are of silanes and germanes, and none is of Mo, W, Ru, Rh or Ir, nor of an exchange between centres, a silylation, an addition to an oxo or a transfer of O."], "members": [{"member": "CuCl + CH3 → Cu + CH3Cl", "note": "Its own record has doubts.", "ωB97M-V": 15.8, "PW6B95-D3(BJ)": 0.8, "PBE0-D3(BJ)": 1.9, "r²SCAN-D4": 28.6}, {"member": "CuCl + GeH3 → Cu + GeH3Cl", "note": "Its own record has doubts.", "ωB97M-V": -37.3, "PW6B95-D3(BJ)": -53.5, "PBE0-D3(BJ)": -52.4, "r²SCAN-D4": -37.4}, {"member": "CuCl + H → Cu + HCl", "note": "Its own record has doubts.", "ωB97M-V": -60.5, "PW6B95-D3(BJ)": -73.2, "PBE0-D3(BJ)": -70.1, "r²SCAN-D4": -62.5}, {"member": "CuCl + SiCl3 → Cu + SiCl4", "note": "Its own record has doubts.", "ωB97M-V": -93.4, "PW6B95-D3(BJ)": -94.6, "PBE0-D3(BJ)": -93.7, "r²SCAN-D4": -79.6}, {"member": "CuCl + SiH3 → Cu + SiH3Cl", "note": "Its own record has doubts.", "ωB97M-V": -90.9, "PW6B95-D3(BJ)": -99.1, "PBE0-D3(BJ)": -94.3, "r²SCAN-D4": -79.8}], "agreement": {"margin": 4.0, "all methods": {"on_each_member's_sign": {"agree": 4, "disagree": 0, "too_close_to_tell": 1}, "on_each_pair's_order": {"agree": 9, "disagree": 0, "too_close_to_tell": 1}}, "PW6B95-D3(BJ) against ωB97M-V": {"on_each_member's_sign": {"agree": 4, "disagree": 0, "too_close_to_tell": 1}, "on_each_pair's_order": {"agree": 9, "disagree": 0, "too_close_to_tell": 1}, "mean_difference": -10.7, "mean_absolute_difference_as_percent_of_the_mean_size": 17.9, "mean_absolute_difference_in_changes_between_members_as_percent_of_their_mean_size": 13.5}, "PBE0-D3(BJ) against ωB97M-V": {"on_each_member's_sign": {"agree": 4, "disagree": 0, "too_close_to_tell": 1}, "on_each_pair's_order": {"agree": 9, "disagree": 0, "too_close_to_tell": 1}, "mean_difference": -8.46, "mean_absolute_difference_as_percent_of_the_mean_size": 14.2, "mean_absolute_difference_in_changes_between_members_as_percent_of_their_mean_size": 14.7}, "r²SCAN-D4 against ωB97M-V": {"on_each_member's_sign": {"agree": 5, "disagree": 0}, "on_each_pair's_order": {"agree": 9, "disagree": 0, "too_close_to_tell": 1}, "mean_difference": 7.12, "mean_absolute_difference_as_percent_of_the_mean_size": 13.4, "mean_absolute_difference_in_changes_between_members_as_percent_of_their_mean_size": 16.4}}}, {"quantity": "the enthalpy of the fastest path's highest saddle over the free reactants at 298 K, in kJ/mol", "methods_and_checks": ["Single points in def2-TZVPD in PySCF, on ωB97X-D3(BJ) structures (or in a few cases ωB97X-V's) that the learned potential OrbMol-v2 proposed, with harmonic thermal terms. Each is one reaction of free molecules in the gas, which was listed by rule, and the pair may react faster in another way. Against measurements on small molecules, ωB97M-V missed three of our five marks. Its reaction enthalpies are off by 7 kJ/mol on average (8%) in 27 cases with no transition metal, which passed, and by 20 (24%) in 14 with one, which missed. Its 16 rates of abstraction are off threefold on average, which passed. Its 12 other rates are off twentyfold, and their changes between like cases by 106%, which missed. The worst are its only two of transition metals: Ti(NMe2)4 with NH3 is ten million times too slow, for no known reason, and Fe(CO)4 with H2, which changes spin, 20,000 times too fast. Its 20 activation energies are off by 7 kJ/mol (42%), which missed. In that order CCSD(T), which lacks that Ti case, is off by 6%, 16%, elevenfold, eightfold and 21%. Four more cases have no calculated rate. Nearly all the rates are of silanes and germanes, and none is of Mo, W, Ru, Rh or Ir, nor of an exchange between centres, a silylation, an addition to an oxo or a transfer of O."], "members": [{"member": "CuCl + CH3 → Cu + CH3Cl", "note": "Its own record has doubts.", "ωB97M-V": 57.1, "PW6B95-D3(BJ)": 24.6, "PBE0-D3(BJ)": 24.1, "r²SCAN-D4": 14.7}, {"member": "CuCl + GeH3 → Cu + GeH3Cl", "note": "Its own record has doubts.", "ωB97M-V": -28.3, "PW6B95-D3(BJ)": -49.1, "PBE0-D3(BJ)": -50.2, "r²SCAN-D4": -65.5}, {"member": "CuCl + H → Cu + HCl", "note": "Its own record has doubts.", "ωB97M-V": -31.1, "PW6B95-D3(BJ)": -44.8, "PBE0-D3(BJ)": -48.2, "r²SCAN-D4": -76.4}, {"member": "CuCl + SiCl3 → Cu + SiCl4", "note": "Its own record has doubts.", "ωB97M-V": -60.0, "PW6B95-D3(BJ)": -68.8, "PBE0-D3(BJ)": -68.8, "r²SCAN-D4": -81.8}, {"member": "CuCl + SiH3 → Cu + SiH3Cl", "note": "Its own record has doubts.", "ωB97M-V": -64.7, "PW6B95-D3(BJ)": -78.1, "PBE0-D3(BJ)": -76.5, "r²SCAN-D4": -92.1}], "agreement": {"margin": 4.0, "all methods": {"on_each_member's_sign": {"agree": 5, "disagree": 0}, "on_each_pair's_order": {"agree": 9, "disagree": 1}}, "PW6B95-D3(BJ) against ωB97M-V": {"on_each_member's_sign": {"agree": 5, "disagree": 0}, "on_each_pair's_order": {"agree": 9, "disagree": 0, "too_close_to_tell": 1}, "mean_difference": -17.8, "mean_absolute_difference_as_percent_of_the_mean_size": 37.0, "mean_absolute_difference_in_changes_between_members_as_percent_of_their_mean_size": 19.9}, "PBE0-D3(BJ) against ωB97M-V": {"on_each_member's_sign": {"agree": 5, "disagree": 0}, "on_each_pair's_order": {"agree": 9, "disagree": 0, "too_close_to_tell": 1}, "mean_difference": -18.5, "mean_absolute_difference_as_percent_of_the_mean_size": 38.4, "mean_absolute_difference_in_changes_between_members_as_percent_of_their_mean_size": 21.2}, "r²SCAN-D4 against ωB97M-V": {"on_each_member's_sign": {"agree": 5, "disagree": 0}, "on_each_pair's_order": {"agree": 9, "disagree": 0, "too_close_to_tell": 1}, "mean_difference": -34.8, "mean_absolute_difference_as_percent_of_the_mean_size": 72.2, "mean_absolute_difference_in_changes_between_members_as_percent_of_their_mean_size": 22.5}}}]}